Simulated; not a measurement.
{"series": "Selective deposition: HfCl₄ [hafnium tetrachloride] on a layer of SiMe₂(tBu)(NMe₂) [(tert-butyl)(dimethylamino)dimethylsilane] on each surface", "what_changes": "the surface", "about": "These values are gathered from the members' own records, and the series may have further members that aren't given here. A pair of members is compared in the methods that have both. The methods disagree on it if two put it in opposite orders, each by more than any stated margin, and it's otherwise too close to tell if one is within that margin. Signs are counted likewise. A percentage is null where the mean size is within the margin. Agreement between methods doesn't show that they're right.", "quantities": [{"quantity": "the whole precursor's adsorption energy on the full layer, in eV", "methods_and_checks": ["Plane-wave PAW DFT on slabs in the DFT code. Learned potentials proposed the structures, r²SCAN+rVV10 converged them, and any other method is a single point on those. Energies have no zero-point terms. Each member has the fastest of its searched reactions, by transition-state theory at 250 °C and 10 Pa, so the sort can change along the series. A product can fall back until its by-product leaves, or until a further step uses it up, which is assumed to take a second. An H atom that splits off an arriving molecule on a metal is assumed not to return. The layer is one packing in a small periodic cell, on an ideal slab, and a missing molecule repeats in every cell. A real layer has a range of gaps, and boundaries and dirt, and can spread aside to make room. A co-reactant can also change it, as by hydrolysing a silane's remaining ligands. So these numbers don't say whether a real film grows. No barrier in a layer has been checked against a measurement. Forty cases on layers were searched again, from another seed and with twice the effort. In r²SCAN+rVV10, 76 bound states moved by 0.06 eV on average (5% of the binding), and three were lower by 0.2 to 0.9 eV. 126 reactions' tops moved by 0.15 eV (13% of their mean distance from the gas's level): 12 were lower by 0.2 to 1.3 eV, and 14 higher by 0.2 to 1.0. So the fastest rate at 250 °C moved over a hundredfold on 17 of 75 faces. Both searches share their potentials and their rules for sites, and can miss the same path. These are calculated steps on ideal slabs, and no forecast of whether or where a film grows, even where the methods agree. A rule that we built on such steps called 22 of 50 published cases of selective deposition rightly (44%), where always saying “no selectivity” gets 25."], "members": [{"member": "amorphous SiO₂ with 4.1 OH per nm²", "r²SCAN+rVV10": -0.77, "rev-vdW-DF2": -0.52, "optB88-vdW": -0.86, "HSE06-D3(BJ)": -0.84, "ωB97M-V": -0.96}, {"member": "bare Ru(0001)", "note": "It binds more strongly beyond a barrier to its entry.", "r²SCAN+rVV10": -0.49, "rev-vdW-DF2": -0.43, "optB88-vdW": -0.64}, {"member": "bare W(110)", "note": "It binds more strongly beyond a barrier to its entry.", "r²SCAN+rVV10": -0.48, "rev-vdW-DF2": -0.45, "optB88-vdW": -0.65}], "agreement": {"margin": 0.1, "all methods": {"on_each_member's_sign": {"agree": 3, "disagree": 0}, "on_each_pair's_order": {"agree": 0, "disagree": 0, "too_close_to_tell": 3}}, "rev-vdW-DF2 against r²SCAN+rVV10": {"on_each_member's_sign": {"agree": 3, "disagree": 0}, "on_each_pair's_order": {"agree": 0, "disagree": 0, "too_close_to_tell": 3}, "mean_difference": 0.113, "mean_absolute_difference_as_percent_of_the_mean_size": 19.5, "mean_absolute_difference_in_changes_between_members_as_percent_of_their_mean_size": 75.9}, "optB88-vdW against r²SCAN+rVV10": {"on_each_member's_sign": {"agree": 3, "disagree": 0}, "on_each_pair's_order": {"agree": 2, "disagree": 0, "too_close_to_tell": 1}, "mean_difference": -0.137, "mean_absolute_difference_as_percent_of_the_mean_size": 23.6, "mean_absolute_difference_in_changes_between_members_as_percent_of_their_mean_size": 27.6}}}, {"quantity": "the energy of the fastest reaction's top on the full layer, from the reactants, in eV", "methods_and_checks": ["Plane-wave PAW DFT on slabs in the DFT code. Learned potentials proposed the structures, r²SCAN+rVV10 converged them, and any other method is a single point on those. Energies have no zero-point terms. Each member has the fastest of its searched reactions, by transition-state theory at 250 °C and 10 Pa, so the sort can change along the series. A product can fall back until its by-product leaves, or until a further step uses it up, which is assumed to take a second. An H atom that splits off an arriving molecule on a metal is assumed not to return. The layer is one packing in a small periodic cell, on an ideal slab, and a missing molecule repeats in every cell. A real layer has a range of gaps, and boundaries and dirt, and can spread aside to make room. A co-reactant can also change it, as by hydrolysing a silane's remaining ligands. So these numbers don't say whether a real film grows. No barrier in a layer has been checked against a measurement. Forty cases on layers were searched again, from another seed and with twice the effort. In r²SCAN+rVV10, 76 bound states moved by 0.06 eV on average (5% of the binding), and three were lower by 0.2 to 0.9 eV. 126 reactions' tops moved by 0.15 eV (13% of their mean distance from the gas's level): 12 were lower by 0.2 to 1.3 eV, and 14 higher by 0.2 to 1.0. So the fastest rate at 250 °C moved over a hundredfold on 17 of 75 faces. Both searches share their potentials and their rules for sites, and can miss the same path. These are calculated steps on ideal slabs, and no forecast of whether or where a film grows, even where the methods agree. A rule that we built on such steps called 22 of 50 published cases of selective deposition rightly (44%), where always saying “no selectivity” gets 25."], "members": [{"member": "amorphous SiO₂ with 4.1 OH per nm²", "note": "O–H* + HfCl₄ → O–HfCl₃* + HCl.", "r²SCAN+rVV10": 0.06, "rev-vdW-DF2": 0.24, "optB88-vdW": -0.07, "HSE06-D3(BJ)": 0.02, "ωB97M-V": -0.02}, {"member": "bare Ru(0001)", "note": "HfCl₄ → HfCl₃* + Cl*. Its top is a constrained structure, and no saddle. Somewhere on its path inhibitors have moved across the face, with no barrier calculated for that.", "r²SCAN+rVV10": 0.68, "rev-vdW-DF2": 0.88, "optB88-vdW": 0.41}, {"member": "bare W(110)", "note": "HfCl₄ → HfCl₃* + Cl*. Its top is a constrained structure, and no saddle. Somewhere on its path inhibitors have moved across the face, with no barrier calculated for that.", "r²SCAN+rVV10": 1.05, "rev-vdW-DF2": 1.25, "optB88-vdW": 0.97}], "agreement": {"margin": 0.1, "all methods": {"on_each_member's_sign": {"agree": 2, "disagree": 0, "too_close_to_tell": 1}, "on_each_pair's_order": {"agree": 3, "disagree": 0}}, "rev-vdW-DF2 against r²SCAN+rVV10": {"on_each_member's_sign": {"agree": 2, "disagree": 0, "too_close_to_tell": 1}, "on_each_pair's_order": {"agree": 3, "disagree": 0}, "mean_difference": 0.193, "mean_absolute_difference_as_percent_of_the_mean_size": 32.4, "mean_absolute_difference_in_changes_between_members_as_percent_of_their_mean_size": 2.0}, "optB88-vdW against r²SCAN+rVV10": {"on_each_member's_sign": {"agree": 2, "disagree": 0, "too_close_to_tell": 1}, "on_each_pair's_order": {"agree": 3, "disagree": 0}, "mean_difference": -0.16, "mean_absolute_difference_as_percent_of_the_mean_size": 26.8, "mean_absolute_difference_in_changes_between_members_as_percent_of_their_mean_size": 19.2}}}, {"quantity": "the whole precursor's adsorption energy on the layer with one molecule missing, in eV", "methods_and_checks": ["Plane-wave PAW DFT on slabs in the DFT code. Learned potentials proposed the structures, r²SCAN+rVV10 converged them, and any other method is a single point on those. Energies have no zero-point terms. Each member has the fastest of its searched reactions, by transition-state theory at 250 °C and 10 Pa, so the sort can change along the series. A product can fall back until its by-product leaves, or until a further step uses it up, which is assumed to take a second. An H atom that splits off an arriving molecule on a metal is assumed not to return. The layer is one packing in a small periodic cell, on an ideal slab, and a missing molecule repeats in every cell. A real layer has a range of gaps, and boundaries and dirt, and can spread aside to make room. A co-reactant can also change it, as by hydrolysing a silane's remaining ligands. So these numbers don't say whether a real film grows. No barrier in a layer has been checked against a measurement. Forty cases on layers were searched again, from another seed and with twice the effort. In r²SCAN+rVV10, 76 bound states moved by 0.06 eV on average (5% of the binding), and three were lower by 0.2 to 0.9 eV. 126 reactions' tops moved by 0.15 eV (13% of their mean distance from the gas's level): 12 were lower by 0.2 to 1.3 eV, and 14 higher by 0.2 to 1.0. So the fastest rate at 250 °C moved over a hundredfold on 17 of 75 faces. Both searches share their potentials and their rules for sites, and can miss the same path. These are calculated steps on ideal slabs, and no forecast of whether or where a film grows, even where the methods agree. A rule that we built on such steps called 22 of 50 published cases of selective deposition rightly (44%), where always saying “no selectivity” gets 25."], "members": [{"member": "amorphous SiO₂ with 4.1 OH per nm²", "r²SCAN+rVV10": -1.16, "rev-vdW-DF2": -0.85, "optB88-vdW": -1.19, "HSE06-D3(BJ)": -1.26, "ωB97M-V": -1.32}, {"member": "bare Ru(0001)", "r²SCAN+rVV10": -3.18, "rev-vdW-DF2": -2.67, "optB88-vdW": -2.74}, {"member": "bare W(110)", "r²SCAN+rVV10": -3.41, "rev-vdW-DF2": -3.01, "optB88-vdW": -3.09}], "agreement": {"margin": 0.1, "all methods": {"on_each_member's_sign": {"agree": 3, "disagree": 0}, "on_each_pair's_order": {"agree": 3, "disagree": 0}}, "rev-vdW-DF2 against r²SCAN+rVV10": {"on_each_member's_sign": {"agree": 3, "disagree": 0}, "on_each_pair's_order": {"agree": 3, "disagree": 0}, "mean_difference": 0.407, "mean_absolute_difference_as_percent_of_the_mean_size": 15.7, "mean_absolute_difference_in_changes_between_members_as_percent_of_their_mean_size": 8.9}, "optB88-vdW against r²SCAN+rVV10": {"on_each_member's_sign": {"agree": 3, "disagree": 0}, "on_each_pair's_order": {"agree": 3, "disagree": 0}, "mean_difference": 0.243, "mean_absolute_difference_as_percent_of_the_mean_size": 10.2, "mean_absolute_difference_in_changes_between_members_as_percent_of_their_mean_size": 20.9}}}, {"quantity": "the energy of the fastest reaction's top on the layer with one molecule missing, from the reactants, in eV", "methods_and_checks": ["Plane-wave PAW DFT on slabs in the DFT code. Learned potentials proposed the structures, r²SCAN+rVV10 converged them, and any other method is a single point on those. Energies have no zero-point terms. Each member has the fastest of its searched reactions, by transition-state theory at 250 °C and 10 Pa, so the sort can change along the series. A product can fall back until its by-product leaves, or until a further step uses it up, which is assumed to take a second. An H atom that splits off an arriving molecule on a metal is assumed not to return. The layer is one packing in a small periodic cell, on an ideal slab, and a missing molecule repeats in every cell. A real layer has a range of gaps, and boundaries and dirt, and can spread aside to make room. A co-reactant can also change it, as by hydrolysing a silane's remaining ligands. So these numbers don't say whether a real film grows. No barrier in a layer has been checked against a measurement. Forty cases on layers were searched again, from another seed and with twice the effort. In r²SCAN+rVV10, 76 bound states moved by 0.06 eV on average (5% of the binding), and three were lower by 0.2 to 0.9 eV. 126 reactions' tops moved by 0.15 eV (13% of their mean distance from the gas's level): 12 were lower by 0.2 to 1.3 eV, and 14 higher by 0.2 to 1.0. So the fastest rate at 250 °C moved over a hundredfold on 17 of 75 faces. Both searches share their potentials and their rules for sites, and can miss the same path. These are calculated steps on ideal slabs, and no forecast of whether or where a film grows, even where the methods agree. A rule that we built on such steps called 22 of 50 published cases of selective deposition rightly (44%), where always saying “no selectivity” gets 25."], "members": [{"member": "amorphous SiO₂ with 4.1 OH per nm²", "note": "O–H* + HfCl₄ → O–HfCl₃* + HCl.", "r²SCAN+rVV10": -0.61, "rev-vdW-DF2": -0.33, "optB88-vdW": -0.64, "HSE06-D3(BJ)": -0.67, "ωB97M-V": -0.69}, {"member": "bare Ru(0001)", "note": "HfCl₄ → HfCl₃* + Cl*. Its top is a constrained structure, and no saddle. Somewhere on its path inhibitors have moved across the face, with no barrier calculated for that.", "r²SCAN+rVV10": -2.95, "rev-vdW-DF2": -2.46, "optB88-vdW": -2.57}, {"member": "bare W(110)", "note": "HfCl₄ → HfCl₃* + Cl*.", "r²SCAN+rVV10": -2.98, "rev-vdW-DF2": -2.55, "optB88-vdW": -2.55}], "agreement": {"margin": 0.1, "all methods": {"on_each_member's_sign": {"agree": 3, "disagree": 0}, "on_each_pair's_order": {"agree": 2, "disagree": 0, "too_close_to_tell": 1}}, "rev-vdW-DF2 against r²SCAN+rVV10": {"on_each_member's_sign": {"agree": 3, "disagree": 0}, "on_each_pair's_order": {"agree": 2, "disagree": 0, "too_close_to_tell": 1}, "mean_difference": 0.4, "mean_absolute_difference_as_percent_of_the_mean_size": 18.3, "mean_absolute_difference_in_changes_between_members_as_percent_of_their_mean_size": 8.9}, "optB88-vdW against r²SCAN+rVV10": {"on_each_member's_sign": {"agree": 3, "disagree": 0}, "on_each_pair's_order": {"agree": 2, "disagree": 0, "too_close_to_tell": 1}, "mean_difference": 0.26, "mean_absolute_difference_as_percent_of_the_mean_size": 12.8, "mean_absolute_difference_in_changes_between_members_as_percent_of_their_mean_size": 19.4}}}]}